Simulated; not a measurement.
{"property": "local vibrational modes of a defect", "host": "monoclinic HfO₂", "formula": "HfO2", "defect": "S on a site of O", "symbol": "S_O", "charge": "+2", "space_group_of_the_host": "P2_1/c", "series": ["Local modes of an atom on a site of O in monoclinic HfO₂", "Local modes of S_O in monoclinic HfO₂, by charge", "Local modes of S_O(+2) across hosts"], "method": "Every value is calculated by DFT, and not measured, in the plane-wave PAW program VASP 6.6.1, and is in the meta-GGA r²SCAN unless it's under another method's name. The cell has 96 sites, on the lattice of r²SCAN in our DFT code, with one mean-value k-point, a cutoff of 500 eV and the PAW files Hf_sv_GW, O_GW_new and S_GW. Its charge has a uniform background, and its forces no correction for that. Each run began with a rough one in PBEsol, from neutral atoms, whose mismatch in charge can set off a BRMIX warning there. The form and spin that it starts from were the lowest at this charge in HSE06, in a search of many sites, shapes and spins in our DFT code, on an earlier build, in which this charge is stable for some Fermi levels. That leaves out states whose carrier spreads into the host's bands. Such a search misses a lower form in about 4% of cases. r²SCAN relaxed that start, and moved the light atom (S#1) by ±0.02 Å along three axes. The other force constants began as the perfect supercell's in r²SCAN, with guessed springs for new bonds. Those that a local mode needs were then calculated, by further moves along it, until at least 95% of it lay along calculated moves. That analysis is by our own code. To compare methods, the screened hybrid HSE06 and the GGAs PBEsol and RPBE were each set to relax the defect in that cell, and to move one light atom there along its stiffest axis. All keep that one lattice. Each method's own would change its values. There is no dispersion term, spin–orbit coupling, temperature or zero-point expansion of the lattice.", "lab_check": "For modes of heavier atoms, r²SCAN passed a check against 45 measured lines in semiconductors, with none in an oxide. It found no mode for one. Its harmonic values of the rest were 2.0% off on average and 9% at worst, and its changes between defects in one host were 8% off, with the right sign in 269 of the 270 that were over 3%. HSE06 was about 2% off, and PBEsol and RPBE 3 to 4% too low. Over both H and heavier atoms, 45 isotope shifts were 4.6% off. Most of the measured lines were read in abstracts, reviews and tables, and no mode in a gap of the host's bands was among them.", "known_error": "In 95 defects in oxides, nitrides and other crystals with wide gaps, a cell of about twice this size changed local modes by 0.5% on average and 2.6% at most, but for one that relaxed otherwise. A 2×2×2 k-mesh changed those of about 120 defects by 0.2% on average and 3% at most. Harder PAW files at 950 eV changed 115 defects' modes by 0.5% on average and 7% at most. Moving every atom changed three defects' by at most 0.2%. A mode near a band's edge can count as local in one cell and not in another, and one can be missed if it's weakly localised, above all in a gap, or if it lies mostly on a displaced neighbour. Under 1,000 cm⁻¹ HSE06's values, which come from its forces, are now and then rough. ", "definitions": "A local mode here lies outside the perfect crystal's phonon bands (over 1% above their top, or in a gap and 2.5% clear of them), and has at least 30% of its kinetic energy on the light atoms and their neighbours. The defect's other atoms may have modes of their own, which are given apart, and only where they were calculated and lie over 2% above the bands. The point group is that of the atoms within about 3 Å of the defect, to 0.05 Å. Modes that it makes degenerate are given as one, at their mean, since the cell's shape and its k-points can split them, and can lower the point group too. Wavenumbers are harmonic unless they're called anharmonic, and are for each element's commonest isotope. Whether a mode shows in infrared absorption or Raman scattering isn't calculated. A light atom's force constants and own wavenumbers are with every other atom held, along its three principal axes, and aren't lines of a spectrum. Its quartiles are those of the wavenumbers among which its kinetic energy along that axis is shared once all atoms move. Inside the host's bands these are rough, since they rest mostly on the perfect crystal's force constants, and are no sharp lines. A small v is a vacancy.", "structure_in_r²SCAN": {"shape": "One S lies between the sites, with 1 O at 1.71 Å and 3 Hf at 2.49 to 2.60 Å. A 3-fold site of O is empty, 1.36 Å from the S.", "point_group": "C1", "atoms_Å": {"S#1": "0.000 0.000 0.000", "O#2": "-0.136 1.191 1.224", "Hf#3": "-1.140 2.137 -0.577", "Hf#4": "2.190 -0.750 -0.972", "Hf#5": "-1.507 -0.357 2.089"}, "largest_force_left_eV/Å": 0.007}, "electrons_in_r²SCAN": {"net_spin_μB": 0, "least_gap_within_one_spin_at_the_k_point_eV": 3.28, "energies_of_other_net_spins_above_it_unrelaxed_eV": {"2 μB": 2.86}}, "top_of_the_host's_phonon_bands_in_r²SCAN": "820 cm⁻¹, from the force constants of a perfect cell of 144 sites. Those lack the long-range field of the longest longitudinal optical waves, which may lie higher, or in a gap. Without that field a gap among the optical bands can also close, and a mode in it then isn't listed.", "local_modes": "In r²SCAN none was found about S#1, whose motion is shared among the host's own modes, or only weakly localised.", "light_atoms_in_r²SCAN": [{"atom": "S#1", "neighbours_Å": {"O#2": 1.713, "Hf#3": 2.49, "Hf#4": 2.511, "Hf#5": 2.601}, "principal_axes": [{"axis": "-0.53 0.60 0.60", "force_constant_eV/Å²": 25.6, "own_wavenumber_cm⁻¹": 467, "quartiles_cm⁻¹": [310, 420, 530]}, {"axis": "0.81 0.57 0.16", "force_constant_eV/Å²": 15.2, "own_wavenumber_cm⁻¹": 360, "quartiles_cm⁻¹": [250, 320, 390]}, {"axis": "0.24 -0.57 0.79", "force_constant_eV/Å²": 9.4, "own_wavenumber_cm⁻¹": 283, "quartiles_cm⁻¹": [180, 280, 320]}]}], "own_wavenumber_of_S#1_along_its_stiffest_axis": {"by_method_cm⁻¹": {"r²SCAN": 467, "HSE06": 486, "PBEsol": 445, "RPBE": 442}, "methods'_range_as_%_of_their_mean": 9.6}, "bonds_by_method_Å": {"S#1–O#2": {"r²SCAN": 1.713, "HSE06": 1.691, "PBEsol": 1.728, "RPBE": 1.741}}, "host_crystal": {"primitive_cell_Å": ["5.1136 0.0000 -0.0068", "0.0000 5.1816 0.0000", "-0.8647 0.0000 5.2237"], "supercell_matrices": {"96 sites": [[0, 0, -2], [2, 0, 1], [-1, -2, 0]]}}, "run_times": ["r²SCAN relaxation, force constants and local modes, in VASP, in the small cell (96 atoms): 2,912 s on 16 vCPUs (AMD EPYC).", "HSE06 relaxation and displacements, in VASP, in the small cell (96 atoms): 2,871 s on 32 vCPUs (Intel Xeon).", "PBEsol relaxation and displacements, in VASP, in the small cell (96 atoms): 921 s on 16 vCPUs (Intel Xeon).", "RPBE relaxation and displacements, in VASP, in the small cell (96 atoms): 1,038 s on 16 vCPUs (AMD EPYC).", "r²SCAN single point at another spin, in VASP, in the small cell (96 atoms): 180 s on 32 vCPUs (AMD EPYC)."]}